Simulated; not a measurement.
{"series": "Adsorption of compounds of Zr on a free monolayer of h-BN", "what_changes": "the ligands", "about": "These values are gathered from the members' own records, and the series may have further members that aren't given here. A pair of members is compared in the methods that have both. The methods disagree on it if two put it in opposite orders, each by more than any stated margin, and it's otherwise too close to tell if one is within that margin. Signs are counted likewise. A percentage is null where the mean size is within the margin. Agreement between methods doesn't show that they're right.", "quantities": [{"quantity": "adsorption energy, in eV", "methods_and_checks": ["Plane-wave PAW DFT, with one adsorbate in a periodic slab's cell. A learned potential proposed the poses, r²SCAN+rVV10 relaxed the best, and the other functionals took its lowest structure, which they relaxed again on metals and left as it was elsewhere, so another form may be lower in them. Each value is for the lowest structure found in which the adsorbate stays whole, counted from the clean slab and the free adsorbate, and is negative for binding. A member that reacted in every start, or in effect in its lowest structure, is missing. Reactions weren't searched for and no barrier was calculated, so a member with no remark on a lower product may be only metastable too. Members can also differ in their cell, as each one's coverage shows, and unlike surfaces in their slab's thickness and in how fully they're ended."], "members": [{"member": "ZrCl4", "note": "0.7 per nm²; no bond to the surface; its class is unchecked against measurements", "r²SCAN+rVV10": -0.41, "rev-vdW-DF2": -0.38, "RPBE-D3": -0.4, "HSE06-D3": -0.53, "ωB97M-V": -0.49}, {"member": "Zr(NMe2)4", "note": "0.7 per nm²; no bond to the surface; its class is unchecked against measurements", "r²SCAN+rVV10": -0.7, "rev-vdW-DF2": -0.61, "RPBE-D3": -0.65, "HSE06-D3": -0.74, "ωB97M-V": -0.84}, {"member": "ZrCp(NMe2)3", "note": "0.7 per nm²; no bond to the surface; its class is unchecked against measurements", "r²SCAN+rVV10": -0.68, "rev-vdW-DF2": -0.63, "RPBE-D3": -0.66, "HSE06-D3": -0.74, "ωB97M-V": -0.83}, {"member": "Zr(NEtMe)4", "note": "0.7 per nm²; no bond to the surface; its class is unchecked against measurements. ", "r²SCAN+rVV10": -0.79, "rev-vdW-DF2": -0.76, "RPBE-D3": -0.8, "HSE06-D3": -0.89, "ωB97M-V": -0.97}], "agreement": {"margin": 0.05, "all methods": {"on_each_member's_sign": {"agree": 4, "disagree": 0}, "on_each_pair's_order": {"agree": 5, "disagree": 0, "too_close_to_tell": 1}}, "rev-vdW-DF2 against r²SCAN+rVV10": {"on_each_member's_sign": {"agree": 4, "disagree": 0}, "on_each_pair's_order": {"agree": 5, "disagree": 0, "too_close_to_tell": 1}, "mean_difference": 0.05, "mean_absolute_difference_as_percent_of_the_mean_size": 7.8, "mean_absolute_difference_in_changes_between_members_as_percent_of_their_mean_size": 17.2}, "RPBE-D3 against r²SCAN+rVV10": {"on_each_member's_sign": {"agree": 4, "disagree": 0}, "on_each_pair's_order": {"agree": 5, "disagree": 0, "too_close_to_tell": 1}, "mean_difference": 0.0175, "mean_absolute_difference_as_percent_of_the_mean_size": 3.5, "mean_absolute_difference_in_changes_between_members_as_percent_of_their_mean_size": 16.4}, "HSE06-D3 against r²SCAN+rVV10": {"on_each_member's_sign": {"agree": 4, "disagree": 0}, "on_each_pair's_order": {"agree": 5, "disagree": 0, "too_close_to_tell": 1}, "mean_difference": -0.08, "mean_absolute_difference_as_percent_of_the_mean_size": 12.4, "mean_absolute_difference_in_changes_between_members_as_percent_of_their_mean_size": 24.1}, "ωB97M-V against r²SCAN+rVV10": {"on_each_member's_sign": {"agree": 4, "disagree": 0}, "on_each_pair's_order": {"agree": 5, "disagree": 0, "too_close_to_tell": 1}, "mean_difference": -0.137, "mean_absolute_difference_as_percent_of_the_mean_size": 21.3, "mean_absolute_difference_in_changes_between_members_as_percent_of_their_mean_size": 26.7}}}]}